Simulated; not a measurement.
{"title": "Diffusion of S through β-W, as an interstitial", "series": ["Light impurities in β-W, between the sites", "S in elemental metals, between the sites"], "method": "Plane-wave PAW DFT in VASP 6.6.1, in a neutral periodic cell of the ideal crystal, of fixed size, with no spin–orbit coupling. The supercells have no spin, though PBEsol tested the guest's main structures for a moment. The learned potentials PET-OMat-S 1.0 and PET-MAD-S 1.6 proposed structures and shaped the optimiser's steps, and give none of the values. r²SCAN relaxed them with quicker settings: a coarse 2×2×2 k-mesh, a smearing of 0.2 eV, a cutoff of 400 eV, and softer PAW datasets, some with fewer semicore shells. Those also gave the guest's force constants, by central differences with the host held still. Its final energies are single points at 500 eV, with the recommended or harder datasets, on a 4×4×4 mesh in the coarse mesh's density (Harris's energy), extrapolated from a smearing of 0.1 eV to none. For those each structure was given any symmetry that it had within 0.1 Å, and stretched to those datasets' lattice, which was relaxed at 800 eV. r²SCAN+rVV10, PBEsol and RPBE gave single points at those structures on the coarse mesh, stretched to each one's own lattice (for r²SCAN+rVV10 only to first order, by the pressure), and take r²SCAN's correction for the mesh and its force constants. Each relaxed its own gases and elements.", "search": "Between them the potentials found 7 forms and tried 31 paths. r²SCAN's runs on those that could matter numbered 3 for single points, 1 for relaxations and 2 for searches for saddles. Each new saddle that converged was followed down to its ends. Twenty random cases were searched again, harder and from another seed but with the same potentials. They gave no path that was over 0.02 eV (1%) lower. The guest may push out a host atom that stays near, but the crystal has no other defect. In a real film, grain boundaries are often much faster than the lattice.", "definitions": "A migration barrier is the highest saddle of the lowest path found on which the guest can travel without end in those directions, over its lowest form. Directions are on the conventional cell's three axes. The diffusivity is a lone interstitial's, from harmonic transition-state theory for each hop found, summed over the crystal's network of them. It counts only the guest's own vibrations, and leaves out the host's, tunnelling, recrossing, expansion, melting and changes of phase. The theory fails where a barrier is under a few kT, and an error of 0.1 eV is 0.75 decades at 400 °C. The activation energy and D₀ are those of the tangent to ln D against 1/kT. The permeability is the interstitials' steady flux times a film's thickness, with 1 bar of each named gas on one side and no guest on the other. It assumes a dilute solution, surfaces in equilibrium with the gases, and that no compound of the guest forms, so under a reactive gas it's only a coefficient, to be scaled down to the guest's real activity. A relaxation volume is the defect's swelling of the crystal at a fixed shape: the rise in the cell's pressure times its volume, over the bulk modulus for an even scaling of the perfect crystal. A free crystal's can differ much where the crystal is anisotropic or its atoms shift under pressure, and a small one even in sign. The strain energy is roughly what the even swelling would release, and hasn't been taken off.", "known_errors": "We found no sound measurement for this sort of guest and host, so these values are unchecked. In tests, a still finer mesh moved barriers by up to 0.04 eV (3%) in eight cases, harder datasets at 600 eV by up to 0.01 eV (1%) in six, and a self-consistent density by as much in five. The fine mesh's own correction can be 0.2 eV (about 10%), so the path that the coarse one chose may not be quite the lowest. The cell's size wasn't tested. Relaxation volumes come from the coarse mesh, and were up to 12% off for five interstitials, and probably about 20% for copper's vacancy, though one doubtful test gave 50%. A hop that seemed to lie well under the highest had only one single point, which can miss its top.", "host": {"name": "β-W", "structure": "A15 (the β phase)", "space_group": "Pm-3n (223)", "r²SCAN lattice constants, Å": [5.061, 5.061, 5.061], "r²SCAN bulk modulus, under a uniform stretch with no relaxation, GPa": 316, "supercell": "128 sites, about 14 Å or more from their images"}, "traps": "In r²SCAN, a vacancy binds this guest by 5.63 eV. With vacancies in equilibrium, r²SCAN has only about 10^-15 of the guests as interstitials at 400 °C. So a measured diffusivity would be that much lower, unless the guest moves faster with vacancies, which wasn't calculated. Such traps lower the effective diffusivity, but not the steady permeation by interstitials.", "values": {"migration barrier in all three dimensions, eV": {"static": {"r²SCAN": 0.87, "r²SCAN+rVV10": 0.88, "PBEsol": 0.87, "RPBE": 0.86}, "with zero-point energies": {"r²SCAN": 0.84, "r²SCAN+rVV10": 0.85, "PBEsol": 0.84, "RPBE": 0.83}}, "agreement": "r²SCAN, r²SCAN+rVV10, PBEsol and RPBE put the lowest static barrier from 0.86 to 0.88 eV, a spread of 2% of r²SCAN's value.", "diffusivity": {"log₁₀ D, with D in m²/s": {"100 °C": {"r²SCAN": -17.7, "r²SCAN+rVV10": -17.8, "PBEsol": -17.6, "RPBE": -17.5}, "400 °C": {"r²SCAN": -12.5, "r²SCAN+rVV10": -12.6, "PBEsol": -12.4, "RPBE": -12.4}, "800 °C": {"r²SCAN": -10.1, "r²SCAN+rVV10": -10.1, "PBEsol": -10.0, "RPBE": -10.0}}, "activation energy at 400 °C, eV": {"r²SCAN": 0.87, "r²SCAN+rVV10": 0.88, "PBEsol": 0.86, "RPBE": 0.85}, "log₁₀ D₀ at 400 °C, with D₀ in m²/s": {"r²SCAN": -6.0, "r²SCAN+rVV10": -6.0, "PBEsol": -6.0, "RPBE": -6.0}}, "log₁₀ of the permeability, in atoms m⁻¹ s⁻¹": {"under S₂": {"100 °C": {"r²SCAN": -40.8, "r²SCAN+rVV10": -38.9, "PBEsol": -32.3, "RPBE": -40.8}, "400 °C": {"r²SCAN": -14.9, "r²SCAN+rVV10": -13.8, "PBEsol": -10.1, "RPBE": -14.9}, "800 °C": {"r²SCAN": -2.8, "r²SCAN+rVV10": -2.2, "PBEsol": 0.2, "RPBE": -2.8}}, "under H₂S and H₂": {"100 °C": {"r²SCAN": -48.7, "r²SCAN+rVV10": -46.8, "PBEsol": -42.2, "RPBE": -48.2}, "400 °C": {"r²SCAN": -18.2, "r²SCAN+rVV10": -17.2, "PBEsol": -14.6, "RPBE": -17.9}, "800 °C": {"r²SCAN": -4.0, "r²SCAN+rVV10": -3.3, "PBEsol": -1.7, "RPBE": -3.8}}}}, "the lowest form, in r²SCAN": {"form": "The guest lies 1.79 Å from the nearest site, which is one of W.", "guest's nearest atoms' distances, Å": {"W": [2.21, 2.21, 2.21, 2.23, 2.23]}, "guest's Bader charge, e": -1.26, "guest's Bader volume, Å³": 13.0, "quanta of the guest's vibrations, meV": [58, 58, 62], "relaxation volume, Å³": 16.2, "strain energy of the fixed cell, eV": 0.12, "atoms around the guest (x y z from it, Å)": "W 1.56 -1.56 0.00; W -1.56 0.00 -1.56; W 0.00 1.56 1.56; W 1.29 1.29 -1.29; W -1.29 -1.29 1.29; W 1.29 -1.29 -2.57; W 2.57 1.29 1.29; W -1.29 2.57 -1.29; W -1.29 -2.57 -1.29; W 1.29 -1.29 2.57; W -2.57 1.29 1.29"}, "the highest saddle for travel in all three dimensions, in r²SCAN": {"on a hop in which": "the guest moves 2.53 Å", "form": "The guest lies 1.56 Å from the nearest site, which is one of W.", "guest's nearest atoms' distances, Å": {"W": [2.14, 2.19, 2.19, 2.32, 2.4]}, "guest's Bader charge, e": -1.23, "guest's Bader volume, Å³": 13.2, "quanta of the guest's vibrations across the path, meV": [39, 79], "relaxation volume, Å³": 16.9, "strain energy of the fixed cell, eV": 0.14, "atoms around the guest (x y z from it, Å)": "W 1.86 0.00 1.05; W -1.60 1.40 -0.53; W -1.60 -1.40 -0.53; W 1.53 0.00 -1.74; W -1.17 0.00 2.09; W 1.29 2.51 -0.41; W 1.29 -2.51 -0.41; W -1.26 0.00 -2.98; W 0.06 2.54 2.12; W 0.06 -2.54 2.12"}, "path": {"about": "These hops can be repeated without end, with any steps between forms that differ by under 0.35 Å, which are taken to have no barrier and aren't listed. Energies here are r²SCAN's with the quicker settings, which can be 0.1 eV or more off, over form A, which is the lowest. A form with no energy wasn't fully relaxed in DFT, and its shape may be a learned potential's.", "forms": {"A": {"energy, eV": 0.0, "form": "The guest lies 1.79 Å from the nearest site, which is one of W.", "guest's nearest atoms' distances, Å": {"W": [2.21, 2.21, 2.21, 2.23, 2.23]}}}, "hops": [{"from": "A", "to": "A", "in which": "the guest moves 2.53 Å", "top, eV": 0.84}]}, "run_times": ["a perfect crystal, relaxed in r²SCAN in VASP, 3 runs (1 to 8 atoms): 75 to 435 s each on 32 vCPUs (AMD EPYC).", "a perfect crystal, relaxed in PBEsol in VASP, 2 runs (1 to 8 atoms): 55 to 154 s each on 32 vCPUs (AMD EPYC).", "a perfect crystal, relaxed in RPBE in VASP, 2 runs (1 to 8 atoms): 168 to 237 s each on 32 vCPUs (AMD EPYC, Intel Xeon).", "a perfect crystal, relaxed in r²SCAN+rVV10 in VASP, 2 runs (1 to 8 atoms): 73 to 271 s each on 32 vCPUs (AMD EPYC).", "a reference gas, relaxed in r²SCAN in VASP, with its vibrations, 3 runs (2 to 3 atoms): 197 to 384 s each on 16 vCPUs (AMD EPYC).", "a reference gas, relaxed in PBEsol in VASP, with its vibrations, 3 runs (2 to 3 atoms): 159 to 232 s each on 16 vCPUs (AMD EPYC).", "a reference gas, relaxed in RPBE in VASP, with its vibrations, 3 runs (2 to 3 atoms): 90 to 222 s each on 16 vCPUs (AMD EPYC, Intel Xeon).", "a reference gas, relaxed in r²SCAN+rVV10 in VASP, with its vibrations, 3 runs (2 to 3 atoms): 550 to 1,131 s each on 16 vCPUs (AMD EPYC, Intel Xeon).", "single points in r²SCAN and r²SCAN+rVV10 in VASP, with Bader charges by critic2, and r²SCAN's levels on the fine mesh, 3 runs (128 to 129 atoms): 5,396 to 14,438 s each on 32 vCPUs (AMD EPYC, Intel Xeon).", "a PBEsol single point in VASP, on the coarse mesh, 3 runs (128 to 129 atoms): 1,804 to 2,352 s each on 16 vCPUs (AMD EPYC, Intel Xeon).", "a RPBE single point in VASP, on the coarse mesh, 3 runs (128 to 129 atoms): 2,110 to 2,566 s each on 16 vCPUs (AMD EPYC).", "a search for forms and paths with the learned potential PET-OMat-S 1.0, which only proposes structures (129 atoms): 571 s on 8 vCPUs (AMD EPYC).", "a search for forms and paths with the learned potential PET-MAD-S 1.6, which only proposes structures (129 atoms): 1,124 s on 8 vCPUs (AMD EPYC).", "the choice of the next runs, with any further paths from the learned potential PET-OMat-S 1.0, 4 runs: 1 to 2 s each on 4 vCPUs (AMD EPYC, Intel Xeon).", "a r²SCAN single point in VASP, to screen a proposed structure, 3 runs (129 atoms): 1,759 to 2,474 s each on 16 vCPUs (AMD EPYC, Intel Xeon).", "a r²SCAN relaxation in VASP, with the guest's force constants (129 atoms): 6,771 s on 32 vCPUs (AMD EPYC).", "a r²SCAN search for a saddle in VASP, with the guest's force constants and a descent to its ends, 2 runs (129 atoms): 20,974 to 22,066 s each on 32 vCPUs (AMD EPYC).", "PBEsol single points in VASP, with and without spin, 2 runs (129 atoms): 3,601 to 4,597 s each on 16 vCPUs (AMD EPYC)."]}